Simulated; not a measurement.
{"material": "P3₁21 Te(10-10) on Fm-3m KBr(100)", "family": "junctions of semiconductors and insulators", "design": {"substrate": "KBr", "film": "Te", "fit": 1}, "method": "One abrupt interface between two stoichiometric slabs in vacuum, at 0 K, with the film strained to the substrate. Indices are on the axes of each space group's standard setting. Each crystal was relaxed beforehand in r²SCAN+rVV10 in VASP. The learned potential PET-MAD ranked its faces and endings, and with D3 chose the arrangement, and but for magnetic metals and some other magnets set the film's thinning and inner displacements and each slab's far face, which DFT holds as they are. r²SCAN+rVV10 in our DFT code (PAW, 480 eV, dipole correction) relaxed up to 6 Å on each side of the interface, and the same atoms of each slab alone, for up to three pairs of endings. The values are those of the pair with the highest work of separation less the cost of its two cuts, which is the potential's less what the bare slabs gain in DFT. Band edges are those of the unstrained bulk crystals in HSE06, plus any spin–orbit shift from r²SCAN in VASP, lined up by the atoms' potentials in each slab's middle, and followed to the interface along any field there.", "check_against_measurements": {"summary": "The valence offsets were compared with published measurements on 103 pairs, whatever face was measured, and the conduction offsets on 40, many of them derived from measured gaps. They were 0.91 and 0.93 eV off (root mean square). Half of the valence offsets were within 0.38 eV, but 19 missed by over 1 eV, and the worst by 3.9 eV. Sorted afterwards, those with a face that is said to be made neutral by a partly filled plane, or with a warning of a field, did no better than predicting no change, and those with a gap of over 6 eV were about 1.2 eV off. The work and the dipole are unchecked. About a fifth of the library was added after this comparison: most of its magnets, ordered alloys and semimetals, every crystal of over 24 atoms, and those with Pr, Nd or a noble gas.", "properties": {"valence offset": {"bar": "missed, with a mean error in a change of 0.92 eV, against a bar of 0.35 and 1.76 for predicting no change", "least_change_taken_as_resolved": "0.95 eV"}, "conduction offset": {"bar": "missed, with a mean error in a change of 0.70 eV, against a bar of 0.35 and 1.42 for predicting no change", "least_change_taken_as_resolved": "0.95 eV"}}}, "known_limit": "Our DFT code often warns that a k-mesh, which is shifted off Γ, lacks the crystal's symmetry. For 107 bulk crystals with that warning, the HSE06 gaps were within 0.1 eV of VASP's. Its effect on the slabs is untested.", "warnings": ["Nothing tests how far the two crystals would react in time, or whether this interface could be grown. Other faces, endings or oxygen contents can give very different values."], "substrate": {"formula": "KBr", "space_group": "Fm-3m", "lattice_lengths_A": [6.545, 6.545, 6.545], "face": "(100)", "cells_in_the_ending": 1, "outer_planes_before_relaxing": "KBr, KBr at 3.3 Å", "on_the_relaxed_bare_face": "each element's outermost atom lies at a depth of 0.0 Å for Br and 0.0 Å for K", "hse06_gap_eV": 5.52, "r2scan_rvv10_gap_without_spin_orbit_coupling_eV": 5.05, "spin_orbit_coupling_included": true, "bare_ionisation_energy_eV": 6.47, "bare_electron_affinity_eV": 0.95}, "film": {"formula": "Te", "space_group": "P3_121", "lattice_lengths_A": [4.467, 4.467, 5.95], "face": "(10-10)", "cells_in_the_ending": 1, "outer_planes_before_relaxing": "Te, Te at 1.0 Å, Te at 2.1 Å", "note": "The lattice lengths are the unstrained crystal's, and the bare levels the strained film's.", "hse06_gap_eV": 0.41, "r2scan_rvv10_gap_without_spin_orbit_coupling_eV": 0.34, "spin_orbit_coupling_included": true, "bare_ionisation_energy_eV": 4.77, "bare_electron_affinity_eV": 4.36}, "fit": "3 cells of Te(10-10) on 4 of KBr(100), with [1-210] along [011], in 85.7 Å² and 102 atoms; the film is strained by +3.7% and +3.6% in the plane and −4.2% along its normal", "values": {"valence_offset_eV": 2.24, "conduction_offset_eV": -2.86, "work_of_separation_J_per_m2": 0.21, "shortest_distance_across_A": 3.43, "interface_dipole_eV": 0.54, "alignment": "straddling (type I), with the lower conduction edge in Te and the higher valence edge in Te"}, "standard_errors": {}, "definitions": {"valence_offset_eV": "The film's valence edge less the substrate's.", "conduction_offset_eV": "The film's conduction edge less the substrate's.", "work_of_separation_J_per_m2": "The energy to part the interface into two relaxed slabs, with the film still strained.", "shortest_distance_across_A": "The shortest distance between an atom of the substrate and one of the film.", "interface_dipole_eV": "How far joining raises the film's levels against the substrate's, from where a common vacuum level puts them."}, "search": ["the learned potential PET-MAD, with D3's dispersion, relaxed 32 placings, and has a work of separation of 0.25 J/m² for this one", "KBr ends, before relaxing and in one cell of its face, in KBr, KBr at 3.3 Å", "Te ends, before relaxing and in one cell of its face, in Te, Te at 1.0 Å, Te at 2.1 Å", "Te is chiral, and the search may have laid it in either hand"], "other_endings": [], "bonding": "shortest distance across 3.43 Å (Te–Br, the film's atom first); contacts within 1.17 times their covalent radii and 0.7 Å of both atoms' shortest: Te–K 3.5 per nm² at 3.59–3.89 Å", "structure": {"cell_A": [[4.628, 0.0, 0.0], [0.0, 18.513, 0.0], [0.0, 0.0, 53.76]], "symbols": "K Br K Br K Br K Br K Br K Br K Br K Br K Br K Br K Br K Br K Br K Br K Br K Br K Br K Br K Br K Br K Br K Br K Br K Br Te Te Te Te Te Te Te Te Te Te Te Te Te Te Te Te Te Te Te Te Te Te Te Te Te Te Te Te Te Te Te Te Te Te Te Te Te Te Te Te Te Te Te Te Te Te Te Te Te Te Te Te Te Te", "substrate_atoms": 48, "positions_from_the_learned_potential_A": [[2.32, 2.31, 6.93], [4.63, 4.63, 6.91], [0.01, 0.01, 10.18], [2.31, 2.31, 10.19], [2.31, 2.31, 13.46], [4.63, -0.0, 13.46], [0.0, 0.0, 16.74], [2.31, 2.31, 16.74], [2.3, 2.33, 20.06], [4.63, 4.63, 20.02], [4.52, 18.5, 23.29], [2.25, 2.36, 23.31], [2.32, 6.94, 6.93], [4.63, 9.25, 6.91], [0.01, 4.64, 10.18], [2.31, 6.94, 10.19], [2.31, 6.94, 13.46], [4.63, 4.63, 13.46], [-0.0, 4.63, 16.74], [2.31, 6.94, 16.74], [2.32, 6.95, 19.97], [0.01, 9.26, 19.98], [4.61, 4.66, 23.4], [2.37, 7.0, 23.11], [2.32, 11.57, 6.93], [4.63, 13.88, 6.91], [0.01, 9.26, 10.18], [2.31, 11.57, 10.19], [2.31, 11.57, 13.46], [-0.0, 9.26, 13.46], [-0.0, 9.26, 16.74], [2.31, 11.57, 16.74], [2.32, 11.56, 20.0], [4.62, 13.89, 20.01], [0.04, 9.28, 23.34], [2.36, 11.53, 23.17], [2.32, 16.2, 6.93], [4.63, 18.51, 6.91], [0.01, 13.89, 10.18], [2.31, 16.2, 10.19], [2.31, 16.2, 13.46], [4.63, 13.88, 13.46], [-0.0, 13.88, 16.74], [2.31, 16.2, 16.74], [2.3, 16.19, 20.07], [4.61, 0.0, 20.01], [4.56, 13.88, 23.33], [2.23, 16.18, 23.34], [3.71, 16.67, 46.85], [2.07, 14.61, 45.99], [3.8, 12.58, 44.92], [1.48, 16.74, 43.15], [4.36, 14.72, 42.2], [1.47, 12.66, 41.2], [3.79, 16.76, 39.47], [2.04, 14.72, 38.49], [3.78, 12.66, 37.49], [1.48, 16.76, 35.76], [4.36, 14.72, 34.79], [1.47, 12.66, 33.79], [3.79, 16.76, 32.06], [2.04, 14.72, 31.08], [3.79, 12.69, 30.11], [1.48, 16.89, 28.35], [4.35, 14.88, 27.33], [1.4, 12.83, 26.47], [3.71, 10.5, 46.85], [2.07, 8.44, 45.99], [3.8, 6.41, 44.92], [1.48, 10.57, 43.15], [4.36, 8.55, 42.2], [1.47, 6.49, 41.2], [3.79, 10.59, 39.47], [2.04, 8.55, 38.49], [3.78, 6.49, 37.49], [1.48, 10.59, 35.76], [4.36, 8.55, 34.79], [1.47, 6.49, 33.79], [3.79, 10.59, 32.06], [2.04, 8.55, 31.08], [3.8, 6.53, 30.12], [1.46, 10.67, 28.31], [4.37, 8.63, 27.23], [1.4, 6.54, 26.44], [3.71, 4.33, 46.85], [2.07, 2.27, 45.99], [3.8, 0.24, 44.92], [1.48, 4.4, 43.15], [4.36, 2.38, 42.2], [1.47, 0.32, 41.2], [3.79, 4.42, 39.47], [2.04, 2.38, 38.49], [3.78, 0.32, 37.49], [1.48, 4.42, 35.76], [4.36, 2.38, 34.79], [1.47, 0.32, 33.79], [3.79, 4.42, 32.06], [2.04, 2.38, 31.08], [3.81, 0.35, 30.11], [1.52, 4.52, 28.41], [4.42, 2.52, 27.29], [1.48, 0.46, 26.45]], "relaxed_positions_A": [[2.32, 2.31, 6.93], [4.63, 4.63, 6.91], [0.01, 0.01, 10.18], [2.31, 2.31, 10.19], [2.31, 2.31, 13.46], [4.63, 0.0, 13.46], [0.0, 0.0, 16.74], [2.31, 2.31, 16.74], [2.3, 2.33, 20.03], [4.62, 4.62, 20.05], [4.52, 18.49, 23.24], [2.25, 2.33, 23.36], [2.32, 6.94, 6.93], [4.63, 9.25, 6.91], [0.01, 4.64, 10.18], [2.31, 6.94, 10.19], [2.31, 6.94, 13.46], [4.63, 4.63, 13.46], [0.0, 4.63, 16.74], [2.31, 6.94, 16.74], [2.32, 6.95, 19.95], [0.01, 9.26, 20.01], [4.62, 4.64, 23.34], [2.38, 7.0, 23.15], [2.32, 11.57, 6.93], [4.63, 13.88, 6.91], [0.01, 9.26, 10.18], [2.31, 11.57, 10.19], [2.31, 11.57, 13.46], [0.0, 9.26, 13.46], [0.0, 9.26, 16.74], [2.31, 11.57, 16.74], [2.32, 11.56, 19.98], [4.62, 13.89, 20.02], [0.04, 9.29, 23.29], [2.36, 11.54, 23.22], [2.32, 16.2, 6.93], [4.63, 18.51, 6.91], [0.01, 13.89, 10.18], [2.31, 16.2, 10.19], [2.31, 16.2, 13.46], [4.63, 13.88, 13.46], [0.0, 13.88, 16.74], [2.31, 16.2, 16.74], [2.3, 16.19, 20.04], [4.61, 0.0, 20.02], [4.57, 13.9, 23.26], [2.23, 16.19, 23.38], [3.73, 16.68, 46.86], [2.09, 14.62, 46.01], [3.82, 12.6, 44.93], [1.51, 16.75, 43.16], [4.38, 14.73, 42.21], [1.49, 12.67, 41.21], [3.81, 16.78, 39.48], [2.07, 14.73, 38.51], [3.81, 12.67, 37.5], [1.5, 16.78, 35.78], [4.38, 14.73, 34.8], [1.49, 12.67, 33.8], [3.81, 16.78, 32.07], [2.07, 14.73, 31.09], [3.79, 12.7, 30.1], [1.47, 16.9, 28.35], [4.36, 14.85, 27.35], [1.38, 12.8, 26.43], [3.73, 10.51, 46.86], [2.09, 8.45, 46.01], [3.82, 6.42, 44.93], [1.51, 10.58, 43.16], [4.38, 8.56, 42.21], [1.49, 6.5, 41.21], [3.81, 10.6, 39.48], [2.07, 8.56, 38.51], [3.81, 6.5, 37.5], [1.5, 10.6, 35.78], [4.38, 8.56, 34.8], [1.49, 6.5, 33.8], [3.81, 10.6, 32.07], [2.07, 8.56, 31.09], [3.8, 6.53, 30.12], [1.47, 10.68, 28.31], [4.38, 8.63, 27.26], [1.42, 6.54, 26.42], [3.73, 4.34, 46.86], [2.09, 2.28, 46.01], [3.82, 0.25, 44.93], [1.51, 4.41, 43.16], [4.38, 2.39, 42.21], [1.49, 0.33, 41.21], [3.81, 4.43, 39.48], [2.07, 2.39, 38.51], [3.81, 0.33, 37.5], [1.5, 4.43, 35.78], [4.38, 2.39, 34.8], [1.49, 0.33, 33.8], [3.81, 4.43, 32.07], [2.07, 2.39, 31.09], [3.82, 0.37, 30.11], [1.5, 4.52, 28.39], [4.42, 2.5, 27.31], [1.48, 0.45, 26.42]], "largest_force_eV_per_A": 0.046}, "run_times": ["structure search with the learned potential PET-MAD and D3 (102 atoms): 86 s on 16 vCPUs (AMD EPYC).", "r²SCAN+rVV10 potentials and edges of a bulk crystal in our DFT code, 2 runs (2 to 3 atoms): 4 s each on 16 vCPUs (AMD EPYC).", "HSE06 band edges of a bulk crystal in our DFT code, 2 runs (2 to 3 atoms): 7 to 13 s each on 16 vCPUs (AMD EPYC, Intel Xeon).", "r²SCAN+rVV10 relaxation of a slab in our DFT code, 3 runs (48 to 102 atoms): 59 to 345 s each on 16 vCPUs (Intel Xeon).", "r²SCAN+rVV10 single point of a slab in our DFT code, 3 runs (48 to 102 atoms): 74 to 296 s each on 16 vCPUs (Intel Xeon)."]}